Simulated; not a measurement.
{"material": "F-43m AlP(100) on P4₂/nmc ZrO₂(001)", "family": "junctions of semiconductors and insulators", "design": {"substrate": "ZrO2 P4_2/nmc", "film": "AlP", "fit": 1}, "method": "One abrupt interface between two stoichiometric slabs in vacuum, at 0 K, with the film strained to the substrate. Indices are on the axes of each space group's standard setting. Each crystal was relaxed beforehand in r²SCAN+rVV10 in VASP. The learned potential PET-MAD ranked its faces and endings, and with D3 chose the arrangement, and but for magnetic metals and some other magnets set the film's thinning and inner displacements and each slab's far face, which DFT holds as they are. r²SCAN+rVV10 in our DFT code (PAW, 480 eV, dipole correction) relaxed up to 6 Å on each side of the interface, and the same atoms of each slab alone, for up to three pairs of endings. The values are those of the pair with the highest work of separation less the cost of its two cuts, which is the potential's less what the bare slabs gain in DFT. Band edges are those of the unstrained bulk crystals in HSE06, plus any spin–orbit shift from r²SCAN in VASP, lined up by the atoms' potentials in each slab's middle, and followed to the interface along any field there.", "check_against_measurements": {"summary": "The valence offsets were compared with published measurements on 103 pairs, whatever face was measured, and the conduction offsets on 40, many of them derived from measured gaps. They were 0.91 and 0.93 eV off (root mean square). Half of the valence offsets were within 0.38 eV, but 19 missed by over 1 eV, and the worst by 3.9 eV. Sorted afterwards, those with a face that is said to be made neutral by a partly filled plane, or with a warning of a field, did no better than predicting no change, and those with a gap of over 6 eV were about 1.2 eV off. The work and the dipole are unchecked. About a fifth of the library was added after this comparison: most of its magnets, ordered alloys and semimetals, every crystal of over 24 atoms, and those with Pr, Nd or a noble gas.", "properties": {"valence offset": {"bar": "missed, with a mean error in a change of 0.92 eV, against a bar of 0.35 and 1.76 for predicting no change", "least_change_taken_as_resolved": "0.95 eV"}, "conduction offset": {"bar": "missed, with a mean error in a change of 0.70 eV, against a bar of 0.35 and 1.42 for predicting no change", "least_change_taken_as_resolved": "0.95 eV"}}}, "known_limit": "Our DFT code often warns that a k-mesh, which is shifted off Γ, lacks the crystal's symmetry. For 107 bulk crystals with that warning, the HSE06 gaps were within 0.1 eV of VASP's. Its effect on the slabs is untested.", "warnings": ["Nothing tests how far the two crystals would react in time, or whether this interface could be grown. Other faces, endings or oxygen contents can give very different values."], "caution": "Some of these results are doubtful; see the notes after them.", "substrate": {"formula": "ZrO2", "space_group": "P4_2/nmc", "lattice_lengths_A": [3.596, 3.596, 5.201], "face": "(001)", "cells_in_the_ending": 1, "outer_planes_before_relaxing": "O, Zr at 1.0 Å, O at 2.1 Å, O at 2.6 Å", "on_the_relaxed_bare_face": "each element's outermost atom lies at a depth of 0.0 Å for O and 0.9 Å for Zr", "hse06_gap_eV": 5.69, "r2scan_rvv10_gap_without_spin_orbit_coupling_eV": 4.58, "spin_orbit_coupling_included": true, "bare_ionisation_energy_eV": 8.9, "bare_electron_affinity_eV": 3.2}, "film": {"formula": "AlP", "space_group": "F-43m", "lattice_lengths_A": [5.464, 5.464, 5.464], "face": "(100)", "cells_in_the_ending": 2, "outer_planes_before_relaxing": "P, Al₂ at 1.4 Å, P₂ at 2.7 Å", "on_the_relaxed_bare_face": "each element's outermost atom lies at a depth of 0.0 Å for P and 1.6 Å for Al", "note": "The lattice lengths are the unstrained crystal's, and the bare levels the strained film's.", "hse06_gap_eV": 2.27, "r2scan_rvv10_gap_without_spin_orbit_coupling_eV": 1.86, "spin_orbit_coupling_included": false, "bare_ionisation_energy_eV": 7.42, "bare_electron_affinity_eV": 5.15}, "fit": "4 cells of AlP(100) on 5 of ZrO₂(001), with [011] along [120], in 64.7 Å² and 161 atoms; the film is strained by +4.1% and +4.1% in the plane and −4.0% along its normal", "values": {"valence_offset_eV": 3.07, "conduction_offset_eV": -0.36, "work_of_separation_J_per_m2": 1.45, "shortest_distance_across_A": 1.69, "interface_dipole_eV": 1.59, "alignment": "straddling (type I), with the lower conduction edge in AlP and the higher valence edge in AlP"}, "standard_errors": {}, "definitions": {"valence_offset_eV": "The film's valence edge less the substrate's.", "conduction_offset_eV": "The film's conduction edge less the substrate's.", "work_of_separation_J_per_m2": "The energy to part the interface into two relaxed slabs, with the film still strained.", "shortest_distance_across_A": "The shortest distance between an atom of the substrate and one of the film.", "interface_dipole_eV": "How far joining raises the film's levels against the substrate's, from where a common vacuum level puts them."}, "search": ["the learned potential PET-MAD, with D3's dispersion, relaxed 32 placings of 2 pairs of endings, and has a work of separation of 1.63 J/m² for this one", "ZrO₂ ends, before relaxing and in one cell of its face, in O, Zr at 1.0 Å, O at 2.1 Å, O at 2.6 Å", "AlP(100) is made neutral by a partly filled outer plane, and ends, before relaxing and in 2 cells of its face, in P, Al₂ at 1.4 Å, P₂ at 2.7 Å"], "other_endings": ["in the same DFT with AlP ending in Al, P₂ at 1.4 Å, Al₂ at 2.7 Å, which ranks 0.07 J/m² behind: valence offset +3.27 eV, conduction offset −0.15 eV, dipole +0.96 eV and work of separation 1.08 J/m², with a bare ionisation energy of 6.58 eV for AlP and Al–O nearest across (its joined cell's furthest atom, of Al, moved 1.14 Å; less sure, for a rearranged bare slab)"], "bonding": "shortest distance across 1.69 Å (P–O, the film's atom first); contacts within 1.17 times their covalent radii and 0.7 Å of both atoms' shortest: P–O 1.5 per nm² at 1.69 Å, Al–O 4.6 per nm² at 1.78–1.84 Å, P–Zr 3.1 per nm² at 2.47–2.84 Å, Al–Zr 1.5 per nm² at 2.89 Å", "structure": {"cell_A": [[3.596, 7.192, 0.0], [-7.192, 3.596, 0.0], [0.0, 0.0, 50.4]], "symbols": "O Zr O O Zr O O Zr O O Zr O O Zr O O Zr O O Zr O O Zr O O Zr O O Zr O O Zr O O Zr O O Zr O O Zr O O Zr O O Zr O O Zr O O Zr O O Zr O O Zr O O Zr O O Zr O O Zr O O Zr O O Zr O O Zr O O Zr O O Zr O O Zr O O Zr O O Zr O O Zr O O Zr O O Zr O O Zr O P Al Al P P Al Al P P Al Al P P Al Al P P Al Al P P Al Al P P Al Al P P Al Al P P Al Al P P Al Al P P Al Al P P Al Al P P Al Al P P Al Al P", "substrate_atoms": 105, "positions_from_the_learned_potential_A": [[-1.82, 3.6, 6.86], [-1.81, 5.4, 7.81], [-3.61, 5.4, 8.74], [-1.81, 3.6, 9.48], [-3.61, 3.6, 10.45], [-3.6, 5.4, 11.45], [-1.8, 3.6, 12.06], [-1.8, 5.39, 13.06], [-3.6, 5.39, 14.11], [-1.8, 3.6, 14.62], [-3.6, 3.6, 15.67], [-3.6, 5.39, 16.71], [-1.8, 3.6, 17.23], [-1.8, 5.39, 18.27], [-3.6, 5.43, 19.33], [-1.79, 3.62, 19.86], [-3.63, 3.54, 20.81], [-3.7, 5.42, 21.86], [-1.99, 3.5, 22.49], [-1.95, 5.44, 23.19], [-3.49, 4.98, 24.51], [-1.82, 7.2, 6.86], [-1.81, 9.0, 7.81], [-3.61, 9.0, 8.74], [-1.81, 7.2, 9.48], [-3.61, 7.19, 10.45], [-3.6, 8.99, 11.45], [-1.8, 7.19, 12.06], [-1.8, 8.99, 13.06], [-3.6, 8.99, 14.11], [-1.8, 7.19, 14.62], [-3.6, 7.19, 15.67], [-3.6, 8.99, 16.71], [-1.8, 7.19, 17.23], [-1.8, 8.99, 18.27], [-3.6, 8.99, 19.39], [-1.8, 7.23, 19.94], [-3.65, 7.32, 20.84], [-3.82, 9.16, 22.02], [-2.2, 7.36, 22.63], [-2.18, 9.23, 23.52], [-3.98, 8.96, 24.72], [-5.41, 3.6, 6.86], [-5.41, 5.4, 7.81], [-0.02, 1.81, 8.74], [-5.41, 3.6, 9.48], [3.58, 7.19, 10.45], [-0.01, 1.8, 11.45], [-5.4, 3.6, 12.06], [-5.39, 5.39, 13.06], [0.0, 1.8, 14.11], [-5.39, 3.6, 14.62], [0.0, 0.0, 15.67], [0.0, 1.8, 16.71], [-5.39, 3.6, 17.23], [-5.39, 5.39, 18.27], [-0.01, 1.81, 19.4], [-5.4, 3.61, 19.76], [-7.12, 3.66, 20.85], [-0.08, 1.77, 22.09], [-5.35, 3.58, 22.26], [-5.25, 5.43, 23.35], [-6.24, 3.99, 24.45], [1.78, 3.6, 6.86], [1.78, 5.4, 7.81], [-0.02, 5.4, 8.74], [1.78, 3.6, 9.48], [-0.02, 3.6, 10.45], [-0.01, 5.4, 11.45], [1.8, 3.6, 12.06], [1.8, 5.39, 13.06], [0.0, 5.39, 14.11], [-5.39, 7.19, 14.62], [0.0, 3.6, 15.67], [0.0, 5.39, 16.71], [-5.39, 7.19, 17.23], [1.8, 5.39, 18.27], [0.01, 5.45, 19.36], [1.76, 3.62, 19.79], [0.0, 3.51, 20.84], [-0.2, 5.33, 21.96], [1.76, 3.62, 22.26], [1.55, 5.18, 23.54], [1.36, 3.35, 24.71], [1.78, 7.2, 6.86], [-1.81, 1.8, 7.81], [-3.61, 1.81, 8.74], [1.78, 7.2, 9.48], [-0.02, 7.19, 10.45], [-0.01, 8.99, 11.45], [1.8, 7.19, 12.06], [-1.8, 1.8, 13.06], [-3.6, 1.8, 14.11], [1.8, 7.19, 14.62], [0.0, 7.19, 15.67], [-3.6, 1.8, 16.71], [1.8, 7.19, 17.23], [-1.8, 1.8, 18.27], [-3.59, 1.81, 19.35], [1.82, 7.23, 19.93], [0.04, 7.15, 20.86], [-0.16, 8.93, 21.92], [1.43, 7.11, 22.7], [-2.22, 1.74, 23.43], [-0.33, 9.02, 24.67], [1.07, 7.3, 43.54], [-5.66, 6.1, 41.87], [2.35, 6.59, 41.88], [1.95, 4.55, 40.68], [0.15, 0.94, 40.69], [0.13, 5.41, 39.36], [-1.63, 1.89, 39.36], [1.05, 7.24, 38.08], [-2.54, 9.04, 38.03], [-0.74, 8.14, 36.75], [2.85, 6.34, 36.75], [1.95, 4.54, 35.44], [0.16, 0.95, 35.44], [-5.24, 3.65, 34.13], [-1.64, 1.85, 34.13], [1.06, 7.24, 32.82], [-2.54, 9.04, 32.82], [-0.74, 8.14, 31.51], [2.85, 6.34, 31.51], [1.92, 4.56, 30.17], [0.21, 0.93, 30.18], [0.06, 5.42, 28.91], [-1.62, 1.82, 28.94], [1.15, 7.16, 27.68], [-2.35, 8.96, 27.53], [0.81, 2.8, 26.33], [2.99, 6.21, 26.38], [-0.37, 1.04, 25.35], [-4.32, 5.51, 43.54], [-0.27, 7.9, 41.87], [-3.04, 4.79, 41.88], [-3.45, 2.75, 40.68], [-1.65, 6.34, 40.69], [-5.26, 3.62, 39.36], [-3.43, 7.28, 39.36], [-4.34, 5.45, 38.08], [-0.74, 3.65, 38.03], [1.06, 2.75, 36.75], [-2.54, 4.54, 36.75], [-3.44, 2.75, 35.44], [-1.64, 6.34, 35.44], [0.16, 5.44, 34.13], [-3.44, 7.24, 34.13], [-4.34, 5.44, 32.82], [-0.74, 3.65, 32.82], [1.06, 2.75, 31.51], [-2.54, 4.54, 31.51], [-3.42, 2.74, 30.2], [-1.68, 6.35, 30.22], [-5.17, 3.66, 28.86], [-3.44, 7.27, 28.91], [-4.42, 5.57, 27.53], [-0.99, 3.68, 27.57], [-0.51, 8.01, 26.21], [-2.6, 4.94, 26.14], [-0.54, 5.88, 25.19]], "relaxed_positions_A": [[-1.82, 3.6, 6.86], [-1.81, 5.4, 7.81], [-3.61, 5.4, 8.74], [-1.81, 3.6, 9.48], [-3.61, 3.6, 10.45], [-3.6, 5.4, 11.45], [-1.8, 3.6, 12.06], [-1.8, 5.39, 13.06], [-3.6, 5.39, 14.11], [-1.8, 3.6, 14.62], [-3.6, 3.6, 15.67], [-3.6, 5.39, 16.71], [-1.8, 3.6, 17.23], [-1.8, 5.39, 18.27], [-3.59, 5.34, 19.28], [-1.76, 3.59, 19.88], [-3.62, 3.54, 20.81], [-3.63, 5.44, 21.84], [-1.93, 3.49, 22.56], [-1.95, 5.45, 23.18], [-3.57, 5.02, 24.5], [-1.82, 7.2, 6.86], [-1.81, 9.0, 7.81], [-3.61, 9.0, 8.74], [-1.81, 7.2, 9.48], [-3.61, 7.19, 10.45], [-3.6, 8.99, 11.45], [-1.8, 7.19, 12.06], [-1.8, 8.99, 13.06], [-3.6, 8.99, 14.11], [-1.8, 7.19, 14.62], [-3.6, 7.19, 15.67], [-3.6, 8.99, 16.71], [-1.8, 7.19, 17.23], [-1.8, 8.99, 18.27], [-3.61, 8.97, 19.29], [-1.79, 7.19, 19.81], [-3.62, 7.33, 20.85], [-3.56, 9.12, 21.82], [-1.9, 7.3, 22.37], [-2.07, 9.14, 23.45], [-3.68, 8.53, 24.35], [-5.41, 3.6, 6.86], [-5.41, 5.4, 7.81], [-0.02, 1.81, 8.74], [-5.41, 3.6, 9.48], [3.58, 7.19, 10.45], [-0.01, 1.8, 11.45], [-5.4, 3.6, 12.06], [-5.39, 5.39, 13.06], [0.0, 1.8, 14.11], [-5.39, 3.6, 14.62], [0.0, 0.0, 15.67], [0.0, 1.8, 16.71], [-5.39, 3.6, 17.23], [-5.39, 5.39, 18.27], [-0.0, 1.8, 19.34], [-5.42, 3.59, 19.75], [-7.15, 3.66, 20.85], [-0.06, 1.76, 22.05], [-5.27, 3.61, 22.25], [-5.28, 5.41, 23.34], [-6.32, 3.92, 24.42], [1.78, 3.6, 6.86], [1.78, 5.4, 7.81], [-0.02, 5.4, 8.74], [1.78, 3.6, 9.48], [-0.02, 3.6, 10.45], [-0.01, 5.4, 11.45], [1.8, 3.6, 12.06], [1.8, 5.39, 13.06], [0.0, 5.39, 14.11], [-5.39, 7.19, 14.62], [0.0, 3.6, 15.67], [0.0, 5.39, 16.71], [-5.39, 7.19, 17.23], [1.8, 5.39, 18.27], [0.02, 5.41, 19.34], [1.78, 3.57, 19.78], [0.04, 3.53, 20.9], [-0.18, 5.3, 21.98], [1.84, 3.65, 22.31], [1.57, 5.17, 23.85], [1.06, 3.21, 24.65], [1.78, 7.2, 6.86], [-1.81, 1.8, 7.81], [-3.61, 1.81, 8.74], [1.78, 7.2, 9.48], [-0.02, 7.19, 10.45], [-0.01, 8.99, 11.45], [1.8, 7.19, 12.06], [-1.8, 1.8, 13.06], [-3.6, 1.8, 14.11], [1.8, 7.19, 14.62], [0.0, 7.19, 15.67], [-3.6, 1.8, 16.71], [1.8, 7.19, 17.23], [-1.8, 1.8, 18.27], [-3.59, 1.85, 19.29], [1.79, 7.22, 19.91], [-0.03, 7.1, 20.91], [-0.02, 8.93, 21.87], [1.54, 7.03, 22.68], [-2.14, 1.67, 23.43], [-0.23, 9.06, 24.68], [0.91, 7.45, 43.56], [-5.82, 6.24, 41.89], [2.19, 6.73, 41.89], [1.78, 4.69, 40.7], [-0.01, 1.09, 40.7], [-0.03, 5.56, 39.38], [-1.79, 2.03, 39.38], [0.89, 7.39, 38.1], [-2.7, 9.18, 38.05], [-0.9, 8.28, 36.77], [2.69, 6.48, 36.77], [1.79, 4.69, 35.46], [-0.0, 1.09, 35.46], [-5.4, 3.79, 34.15], [-1.8, 1.99, 34.15], [0.89, 7.38, 32.84], [-2.7, 9.18, 32.84], [-0.9, 8.28, 31.53], [2.69, 6.48, 31.53], [1.78, 4.69, 30.17], [0.05, 1.07, 30.21], [-0.07, 5.59, 28.87], [-1.78, 2.03, 29.01], [0.97, 7.44, 27.77], [-2.56, 9.07, 27.48], [0.62, 2.78, 26.32], [2.45, 5.99, 26.48], [-0.45, 0.78, 25.39], [-4.48, 5.65, 43.56], [-0.43, 8.04, 41.89], [-3.2, 4.93, 41.89], [-3.61, 2.89, 40.7], [-1.81, 6.48, 40.7], [-5.42, 3.76, 39.38], [-3.59, 7.42, 39.38], [-4.5, 5.59, 38.1], [-0.9, 3.79, 38.05], [0.89, 2.89, 36.77], [-2.7, 4.69, 36.77], [-3.6, 2.89, 35.46], [-1.8, 6.48, 35.46], [-0.0, 5.58, 34.15], [-3.6, 7.38, 34.15], [-4.5, 5.58, 32.84], [-0.9, 3.79, 32.84], [0.89, 2.89, 31.53], [-2.7, 4.69, 31.53], [-3.62, 2.91, 30.24], [-1.82, 6.47, 30.23], [-5.37, 3.75, 28.82], [-3.57, 7.39, 28.88], [-4.57, 5.65, 27.52], [-1.12, 3.8, 27.56], [-0.65, 8.17, 26.25], [-2.74, 5.05, 26.12], [-0.73, 6.05, 25.25]], "largest_force_eV_per_A": 0.073}, "notes_on_the_results": {"warnings": ["Alone, the slab of AlP has states deep in its gap, as a face that isn't fully reconstructed does. Its bare levels, the dipole and the work may therefore be far from a real surface's, and so may the line-up where the crystals hardly bond.", "The joined cell has rearranged, moving an atom of O in ZrO₂ by 2.4 Å, and another search could end elsewhere."]}, "run_times": ["structure search with the learned potential PET-MAD and D3 (161 atoms): 512 s on 16 vCPUs (AMD EPYC).", "r²SCAN+rVV10 potentials and edges of a bulk crystal in our DFT code, 2 runs (2 to 6 atoms): 4 to 12 s each on 16 vCPUs (AMD EPYC).", "HSE06 band edges of a bulk crystal in our DFT code, 2 runs (2 to 6 atoms): 4 to 6 s each on 16 vCPUs (AMD EPYC).", "r²SCAN+rVV10 relaxation of a slab in our DFT code, 6 runs (56 to 161 atoms): 26 to 611 s each on 16 vCPUs (AMD EPYC, Intel Xeon).", "r²SCAN+rVV10 single point of a slab in our DFT code, 5 runs (56 to 161 atoms): 19 to 222 s each on 16 vCPUs (AMD EPYC, Intel Xeon)."]}